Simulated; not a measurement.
{"property": "segregation of a dopant, solute or vacancy to a planar fault", "host": "Ru", "host_structure": "hcp", "fault": "coherent twin boundary on (1 0 -1 2)", "guest": "Cr on a site of Ru", "series": ["Guests on sites of Ru at the coherent twin boundary on (1 0 -1 2) in hcp Ru"], "definition": "A segregation energy is that of the cell with the guest at a site, less that with it at the reference, 8.2 Å from the fault's middle. A negative one means that the fault binds the guest. The crystal is mirrored across the boundary.", "method": "r²SCAN, with plane waves and PAW, in a fixed periodic cell of 264 sites, in which the faults lie 17 Å apart and the guest 10.3 Å from its images. The learned potential PET-MAD, which knows no charge, relaxed 15 starts, with the guest or its neighbours pushed off each site. r²SCAN relaxed every atom, from each ideal site, keeping each start's symmetry. The plane waves faded out smoothly about a cutoff of 480 eV, with Gaussian smearing of 0.2 eV, and energies are taken to zero width. It was relaxed on 3×3×1 k-points, and its energy is on 6×6×2. The DFT code's search for lower electronic states ran on each final structure, on the coarser mesh, and included magnetic ones. PBEsol and RPBE repeated the main sites as single points on r²SCAN's structures, at 390 and 390 eV. The structures were scaled by 0.996 for PBEsol and 1.011 for RPBE, which brings the pure host to that functional's own volume. There is no spin–orbit coupling, and no vibration or temperature. Neighbours are listed out to 3.22 Å, or to 1.22 times the nearest one's distance if that is more.", "known_errors": "These segregation energies haven't been checked against measurements. Wider or longer cells, or denser k-meshes, moved the energies of ten substitutional solutes in nonmagnetic elemental metals by 0.005 eV (5%) on average, and at most by 0.02. Larger cells weren't tried in compounds. A search with three times the starts and no symmetry changed one of 13 cases drawn at random, none of them an interstitial, by over 0.01 eV. That was Ni in TiN, by 0.06, which can leave its site in several directions. A metal's expansion is an estimate, corrected by the finer mesh's stress and a guessed stiffness, and can differ by 0.05 Å from its relaxed structure's.", "doubts": ["Some of these results are doubtful; see the notes after them."], "segregation_energy_on_the_tighter_site_in_the_fault's_middle_plane_eV": {"r2SCAN": -0.412, "PBEsol": -0.495, "RPBE": -0.434}, "agreement": "The methods agree on the sign. They span 0.083, or 19% of their mean size.", "sites": [{"height_ang": 0.0, "segregation_energy_eV": {"r2SCAN": -0.412, "PBEsol": -0.495, "RPBE": -0.434}, "r2SCAN": {"without_the_guest": {"neighbours_ang": "4 Ru at 2.530, 1 Ru at 2.589, 4 Ru at 2.641, 2 Ru at 2.704", "bader_charge_e": -0.01}, "neighbours_ang": "4 Ru at 2.476, 1 Ru at 2.539, 4 Ru at 2.615, 2 Ru at 2.736", "move_off_the_site_ang": 0.0, "bader_charge_e": 0.81, "moment_muB": 0.96, "segregation_on_the_coarser_mesh_eV": -0.412}}, {"height_ang": 0.0, "segregation_energy_eV": {"r2SCAN": -0.024, "PBEsol": 0.187, "RPBE": 0.119}, "r2SCAN": {"without_the_guest": {"neighbours_ang": "1 Ru at 2.589, 4 Ru at 2.669, 2 Ru at 2.704, 4 Ru at 2.928, 2 Ru at 2.934", "bader_charge_e": 0.01}, "neighbours_ang": "1 Ru at 2.568, 6 Ru at 2.690, 4 Ru at 2.922, 2 Ru at 2.947", "move_off_the_site_ang": 0.01, "bader_charge_e": 0.88, "moment_muB": 2.52, "segregation_on_the_coarser_mesh_eV": -0.024}}, {"height_ang": -1.31, "segregation_energy_eV": {"r2SCAN": -0.106}, "r2SCAN": {"without_the_guest": {"neighbours_ang": "1 Ru at 2.619, 2 Ru at 2.641, 2 Ru at 2.647, 2 Ru at 2.669, 2 Ru at 2.704, 2 Ru at 2.715, 1 Ru at 2.802", "bader_charge_e": -0.01}, "neighbours_ang": "3 Ru at 2.609, 2 Ru at 2.635, 2 Ru at 2.641, 2 Ru at 2.708, 2 Ru at 2.727, 1 Ru at 2.855", "move_off_the_site_ang": 0.04, "bader_charge_e": 0.85, "moment_muB": 2.03, "segregation_on_the_coarser_mesh_eV": -0.113}}, {"height_ang": -7.66, "segregation_energy_eV": {"r2SCAN": 0.006}, "r2SCAN": {"without_the_guest": {"neighbours_ang": "3 Ru at 2.635, 2 Ru at 2.644, 1 Ru at 2.652, 4 Ru at 2.704, 2 Ru at 2.709", "bader_charge_e": 0.0}, "neighbours_ang": "3 Ru at 2.621, 3 Ru at 2.635, 6 Ru at 2.698", "move_off_the_site_ang": 0.0, "bader_charge_e": 0.86, "moment_muB": 1.86, "segregation_on_the_coarser_mesh_eV": 0.007}}, {"height_ang": -8.18, "role": "the reference", "stands_at_eV": 0.0, "r2SCAN": {"without_the_guest": {"neighbours_ang": "4 Ru at 2.637, 2 Ru at 2.654, 2 Ru at 2.697, 2 Ru at 2.704, 2 Ru at 2.709", "bader_charge_e": 0.0}, "neighbours_ang": "3 Ru at 2.621, 1 Ru at 2.630, 2 Ru at 2.648, 2 Ru at 2.692, 4 Ru at 2.699", "move_off_the_site_ang": 0.0, "bader_charge_e": 0.86, "moment_muB": 1.9}}], "relaxation_volume_at_the_reference_from_the_cell's_pressure_r2SCAN_ang3": -0.9, "clean_fault_r2SCAN": {"energy_mJ_per_m2": 981, "expansion_along_the_normal_ang": 0.09, "volume_for_each_site_ang3": 13.57}, "perfect_crystal_r2SCAN": {"space_group": "P6_3/mmc (194)", "unstrained_cell_to_which_the_indices_refer": {"a_ang": 2.704, "b_ang": 2.704, "c_ang": 4.263, "alpha": 90.0, "beta": 90.0, "gamma": 120.0}, "bulk_modulus_at_fixed_shape_and_sites_GPa": 338}, "structures_r2SCAN": {"about": "The atoms are those nearest the guest, in Å from it, with z along the fault's normal.", "cell_ang": [[8.113, -6.333, 0.0], [8.113, 6.333, 0.0], [0.0, 0.0, 34.85]], "at_a_height_of_0.0_ang": ["Cr 0.000 0.000 0.000", "Ru -1.331 -0.862 -1.902", "Ru -1.331 -0.862 1.902", "Ru 1.331 -0.862 -1.902", "Ru 1.331 -0.862 1.902", "Ru 0.000 -2.539 0.000", "Ru -1.336 1.831 -1.304", "Ru -1.336 1.831 1.304", "Ru 1.336 1.831 -1.304", "Ru 1.336 1.831 1.304", "Ru 2.736 0.007 0.000", "Ru -2.736 0.007 0.000", "Ru 0.000 0.880 -3.437", "Ru 0.000 0.880 3.437", "Ru 0.000 3.733 0.000", "Ru 2.702 -2.580 0.000", "Ru -2.702 -2.580 0.000", "Ru 0.000 -2.866 -2.906", "Ru 0.000 -2.866 2.906", "Ru -2.703 0.878 -3.440", "Ru -2.703 0.878 3.440", "Ru 2.703 0.878 -3.440", "Ru 2.703 0.878 3.440", "Ru 0.000 3.460 -2.909", "Ru 0.000 3.460 2.909", "Ru 4.059 -0.882 -1.952", "Ru 4.059 -0.882 1.952", "Ru -4.059 -0.882 -1.952", "Ru -4.059 -0.882 1.952", "Ru -2.701 3.740 0.000"], "at_the_reference": ["Cr 0.000 0.000 0.000", "Ru -1.344 0.849 2.084", "Ru 1.344 0.849 2.084", "Ru 0.000 2.570 0.519", "Ru 0.000 -0.285 -2.615", "Ru 1.344 -2.015 -1.068", "Ru -1.344 -2.015 -1.068", "Ru 1.345 -1.742 1.550", "Ru -1.345 -1.742 1.550", "Ru 2.699 0.000 -0.006", "Ru -2.699 0.000 -0.006", "Ru -1.353 1.719 -1.583", "Ru 1.353 1.719 -1.583", "Ru 0.000 -0.876 3.640", "Ru -2.703 2.579 0.514", "Ru 2.703 2.579 0.514", "Ru 2.702 -0.281 -2.622", "Ru -2.702 -0.281 -2.622", "Ru 0.000 -3.748 0.517", "Ru 0.000 2.860 3.144", "Ru 0.000 -2.867 -3.158", "Ru 2.704 -0.874 3.643", "Ru -2.704 -0.874 3.643", "Ru -1.351 4.309 -1.069", "Ru 1.351 4.309 -1.069", "Ru -4.056 0.849 2.093", "Ru 4.056 0.849 2.093", "Ru 2.704 -3.750 0.516", "Ru -2.704 -3.750 0.516", "Ru 4.056 -2.023 -1.069"]}, "notes_on_the_results": {"doubts": ["The guest's moment differs by over 1 μB between sites, so their energies are of unlike magnetic states.", "In PBEsol the largest moments at the main sites are 0, 0 and 0 μB, unlike r²SCAN's, so its energies are of another magnetic state.", "In RPBE the largest moments at the main sites are 0, 0 and 1.73 μB, unlike r²SCAN's, so its energies are of another magnetic state."]}, "run_times": ["r²SCAN relaxation of the perfect crystal, in the DFT code (2 atoms): 19 s on 8 vCPUs (AMD EPYC).", "a search of a boundary's structures on the learned potential PET-MAD (44 atoms): 78 s on 16 vCPUs (AMD EPYC).", "r²SCAN relaxation of a fault, with single points of it and of the perfect crystal, in the DFT code (44 atoms): 1,285 s on 16 vCPUs (AMD EPYC).", "a search of a guest's sites and forms on the learned potential PET-MAD (264 atoms): 132 s on 16 vCPUs (AMD EPYC).", "r²SCAN runs of the wide cell without a guest, in the DFT code, 2 runs (264 atoms): 563 to 813 s each on 16 vCPUs (AMD EPYC, Intel Xeon).", "r²SCAN relaxation and single point of a guest at one site, in the DFT code, 5 runs (264 atoms): 172 to 222 s each on one H200.", "PBEsol search for the perfect crystal's volume, in the DFT code (2 atoms): 7 s on 8 vCPUs (AMD EPYC).", "PBEsol single points on r²SCAN's structures, in the DFT code, 3 runs (264 atoms): 83 to 193 s each on one H200.", "RPBE search for the perfect crystal's volume, in the DFT code (2 atoms): 9 s on 8 vCPUs (AMD EPYC).", "RPBE single points on r²SCAN's structures, in the DFT code, 3 runs (264 atoms): 89 to 149 s each on one H200."]}